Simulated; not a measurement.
{"formula": "Na2GdF6", "space_group": "P321", "property": "band gap", "method": {"name": "HSE06, without phonons or spin–orbit coupling", "program": "dft", "known_error": "In our tests on 27 semiconductors to which it gave under 1 eV, HSE06 missed the measured gap by 0.2 eV on average."}, "notes": ["Whether the gap is direct is judged in the zone of the magnetic cell, which is twice as large as the crystal's primitive cell and folds its bands.", "HSE06 with spin–orbit coupling isn't set up here for magnets.", "The remaining notes are on the crystal's structure and ground state.", "r²SCAN can choose the wrong magnetic order, or give one to a crystal that really has none."], "caution": "The crystal's structure or ground state is in some doubt; see the notes after the results.", "values": {"band_gap_eV": 0.5, "gap_type": "direct", "least_direct_gap_eV": 0.5, "band_gap_with_spin_orbit_eV": null}, "structure": {"cell": {"a": 6.003, "c": 7.226}, "sites": [["Na", "2d", "1/3", "2/3", 0.449], ["Na", "2d", "1/3", "2/3", 0.9773], ["Gd", "2c", 0, 0, 0.254], ["F", "3e", 0.7502, 0, 0], ["F", "3f", 0.7435, 0, 0.5], ["F", "6g", 0.0151, 0.3873, 0.2336]], "relaxed_in": "r²SCAN", "starting_structure": "a guess, made by putting other elements into another crystal's structure, and relaxing or resizing it with learned potentials"}, "ground_state": {"method": "r²SCAN", "program": "dft", "energy_above_hull_meV_per_atom": 73, "band_gap_eV": 0.05, "magnetic_order": "antiferromagnetic"}, "notes_on_the_results": {"notes": ["The remaining notes are on the crystal's structure and ground state.", "The crystal's relaxation began in space group P321 with 9 atoms in the primitive cell, and didn't keep that symmetry.", "The pattern of the opposed spins is in doubt, since the order that was lowest in rougher runs seems to lack a change of structure by which the ground state gained.", "Against the structure on which the magnetic orders were first compared, the lowest one's relaxation shifts atoms by up to 0.14 Å."]}, "run_times": {"this_property": ["HSE06 single point with band energies, 3 runs (36 atoms, 36 k-points, spin-polarised): from 4.2 min (bands at 7 k-points) to 5.1 min (bands at 11 k-points) on 32 vCPUs (Intel Xeon), summing to 15 min.", "PBEsol+U single point, 2 runs (36 atoms, 9 k-points, spin-polarised): 19 to 29 s each on 4 vCPUs (Intel Xeon).", "PBEsol+U search for the lowest filling of the orbitals (36 atoms, 9 k-points, spin-polarised, light settings): 2.8 min on 4 vCPUs (Intel Xeon).", "Together these used 8.0 vCPU-hours."]}}